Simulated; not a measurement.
{"property": "energy of slip along a plane", "host": "Pd", "host_structure": "fcc", "slip": "slip by 1/2[1 -1 0] on (1 1 0)", "series": ["The slip by 1/2[1 -1 0] on (1 1 0) in fcc crystals", "Slip in fcc Pd"], "definition": "It's the generalised stacking-fault energy: the excess over the perfect crystal, for each unit of area, as the crystal above a plane slips on that below. Its highest value is the unstable fault energy, and isn't a dislocation's Peierls barrier. On the straight path the atoms and the cell relax only along the normal. Its second half mirrors its first. No atom relaxes along the vector, and the plane keeps its smallest cell, so a lower route may exist.", "method": "r²SCAN, with plane waves and PAW, in a leaning periodic cell of 16 atoms with no vacuum, and one slip plane in its 22 Å. The learned potential PET-MAD mapped 121 shifts, up to 1.0 Å to either side of the straight path. It found no route over 4% lower, and r²SCAN's top fell by under 2% when it was shaken and freed sideways. The plane waves faded out smoothly about a cutoff of 390 eV, with Gaussian smearing of 0.2 eV, and energies are taken to zero width. It was relaxed on 17×12×2 (generalised) k-points, and its energy is on 31×22×4 (generalised). r²SCAN gives the perfect crystal a moment of up to 0.39 μB an atom, though it isn't a magnet, so every run was without spin. PBEsol, RPBE and LDA repeated the highest points as single points on r²SCAN's structures, at 360, 360 and 360 eV. The structures were scaled by 0.992 for PBEsol, 1.018 for RPBE and 0.982 for LDA, which brings the pure host to that functional's own volume. There is no spin–orbit coupling, and no vibration or temperature. Neighbours are listed out to 3.37 Å, or to 1.22 times the nearest one's distance if that is more.", "known_errors": "The energy of slip hasn't been checked against measurements. Cells half as long again moved six curves' tops by 0.3% on average. A search on a wider grid, with about four times the points, found no lower unbroken path for any of 20 curves drawn at random.", "geometry_r2SCAN": {"vector_in_the_printed_cells_ang": [2.765, 0.0, 0.0], "its_length_ang": 2.765, "gap_between_the_atomic_planes_ang": 1.382}, "straight_path": {"highest_energy_mJ_per_m2": {"r2SCAN": 601, "PBEsol": 732, "RPBE": 553, "LDA": 772}, "agreement": "The methods agree on the sign. They span 219, or 33% of their mean size.", "its_share_of_the_vector": 0.5, "steepest_slope_r2SCAN_GPa": 7.66, "curve_r2SCAN": {"share_of_the_vector": [0.1, 0.2, 0.3, 0.4, 0.5], "energy_mJ_per_m2": [80.5, 268, 450, 563, 601], "restoring_stress_GPa": [5.78, 7.66, 5.66, 2.75, 0.0], "expansion_along_the_normal_ang": [0.01, 0.05, 0.11, 0.16, 0.18], "shortest_distance_across_the_plane_ang": ["Pd–Pd 2.65", "Pd–Pd 2.59", "Pd–Pd 2.57", "Pd–Pd 2.56", "Pd–Pd 2.56"]}, "at_the_highest_point_r2SCAN": {"on_the_coarser_mesh_mJ_per_m2": 597, "nearest_inequivalent_atoms": [{"element": "Pd", "height_ang": -4.92, "neighbours_ang": "4 Pd at 2.760, 7 Pd at 2.767, 1 Pd at 2.801", "bader_charge_e": 0.0}, {"element": "Pd", "height_ang": -3.55, "neighbours_ang": "1 Pd at 2.725, 5 Pd at 2.760, 2 Pd at 2.765, 4 Pd at 2.788", "bader_charge_e": 0.0}, {"element": "Pd", "height_ang": -2.12, "neighbours_ang": "4 Pd at 2.723, 2 Pd at 2.765, 4 Pd at 2.788, 1 Pd at 2.801, 2 Pd at 3.255", "bader_charge_e": 0.0}, {"element": "Pd", "height_ang": -0.82, "neighbours_ang": "2 Pd at 2.557, 5 Pd at 2.723, 2 Pd at 2.765, 2 Pd at 3.255", "bader_charge_e": 0.0}], "cell_ang": [[2.765, 0.0, 0.0], [0.0, 3.91, 0.0], [-1.382, 0.0, 22.293]], "atoms_ang": ["Pd 1.382 1.955 0.725", "Pd 0.000 0.000 2.107", "Pd 1.382 1.955 3.489", "Pd 0.000 0.000 4.869", "Pd 1.382 1.955 6.257", "Pd 0.000 0.000 7.631", "Pd 1.382 1.955 9.059", "Pd 0.000 0.000 10.357", "Pd 0.000 1.955 12.005", "Pd 1.382 0.000 13.303", "Pd 0.000 1.955 14.731", "Pd 1.382 0.000 16.105", "Pd 0.000 1.955 17.493", "Pd 1.382 0.000 18.873", "Pd 0.000 1.955 20.255", "Pd 1.382 0.000 21.637"]}}, "perfect_crystal_r2SCAN": {"space_group": "Fm-3m (225)", "unstrained_cell_to_which_the_indices_refer": {"a_ang": 3.91, "b_ang": 3.91, "c_ang": 3.91, "alpha": 90.0, "beta": 90.0, "gamma": 90.0}, "bulk_modulus_at_fixed_shape_and_sites_GPa": 184, "atoms": [{"element": "Pd", "neighbours_ang": "12 Pd at 2.765", "bader_charge_e": 0.0}]}, "run_times": ["r²SCAN relaxation of the perfect crystal, in the DFT code (1 atoms): 13 s on 8 vCPUs (AMD EPYC).", "a search of paths of slip on the learned potential PET-MAD (9 atoms): 35 s on 16 vCPUs (AMD EPYC).", "r²SCAN single points of the perfect crystal, in the DFT code (16 atoms): 1,354 s on 8 vCPUs (AMD EPYC).", "r²SCAN relaxations and single points along a slip, in the DFT code, 2 runs (16 atoms): 433 to 636 s each on 16 vCPUs (AMD EPYC 9755).", "PBEsol search for the perfect crystal's volume, in the DFT code (1 atoms): 3 s on 8 vCPUs (AMD EPYC).", "PBEsol single points on r²SCAN's structures, in the DFT code (16 atoms): 55 s on 16 vCPUs (AMD EPYC 9755).", "RPBE search for the perfect crystal's volume, in the DFT code (1 atoms): 6 s on 8 vCPUs (AMD EPYC).", "RPBE single points on r²SCAN's structures, in the DFT code (16 atoms): 62 s on 16 vCPUs (AMD EPYC 9755).", "LDA search for the perfect crystal's volume, in the DFT code (1 atoms): 5 s on 8 vCPUs (AMD EPYC).", "LDA single points on r²SCAN's structures, in the DFT code (16 atoms): 72 s on 16 vCPUs (AMD EPYC 9755)."]}